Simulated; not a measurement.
{"formula": "MnFeN2", "space_group": "R3m", "property": "magnetic ground state among collinear orders", "method": {"name": "r²SCAN", "program": "dft", "known_error": "On metals of V to Ni other than oxides and halides in our tests, it told rightly whether a magnet has a net moment or is an antiferromagnet in 82 of 96, made strong magnets' net moments 14% too large on average, and gave moments to 13 of 22 that have no magnetic order. Its competing phases and elements may have used any of our builds. Put on one zero, their energies agreed within 0.13 meV per atom in nine of ten, but about one magnetic run in fifty ended in another state."}, "notes": ["The moments are spins alone, and a site's is that within a sphere whose radius is about 0.4 of its atom's shortest bond.", "A label such as N1 counts that element's sites, in the structure's order.", "Plain r²SCAN's moments in the antiferromagnetic metals that we tested were about right where the measured ones are large, but 1 to 2 μB too high where those are about 2 μB or less. Plain r²SCAN also gives moments, small or large, to many metals that have no magnetic order."], "caution": "Some of these results are doubtful; see the notes after them.", "values": {"magnetic_order": "antiferromagnetic", "kind_of_order_is_decided_in_this_method": true, "net_moment_μB_per_formula_unit": 0.0, "site_moments_μB": {"Mn": [2.7, -2.7], "Fe": [3.03, -3.03], "N1": [0.11, -0.11], "N2": [0.1, -0.1]}, "list_of_orders": [{"order": "Fe opposed to Mn (spins opposed in all of the Fe–Mn pairs at 3.11 Å, none of the Mn–Mn pairs at 3.17 Å and none of the Fe–Fe pairs at 3.17 Å)", "energy_meV_per_magnetic_atom": 0}, {"order": "the ground state's order (spins opposed in 2/3 of the Fe–Mn pairs at 3.11 Å, 2/3 of the Mn–Mn pairs at 3.17 Å and 2/3 of the Fe–Fe pairs at 3.17 Å)", "energy_meV_per_magnetic_atom": 6.9}, {"order": "spins opposed in half of the Fe–Mn pairs at 3.11 Å, 2/3 of the Mn–Mn pairs at 3.17 Å and 2/3 of the Fe–Fe pairs at 3.17 Å", "energy_meV_per_magnetic_atom": 69}]}, "structure": {"cell": {"a": 3.126, "c": 15.316}, "sites": [["Mn", "3a", 0, 0, 0], ["Fe", "3a", 0, 0, 0.4985], ["N", "3a", 0, 0, 0.1238], ["N", "3a", 0, 0, 0.6243]], "relaxed_in": "r²SCAN", "starting_structure": "a guess, made by putting other elements into another crystal's structure, and relaxing or resizing it with learned potentials"}, "ground_state": {"method": "r²SCAN", "program": "dft", "energy_above_hull_meV_per_atom": 73}, "notes_on_the_results": {"notes": ["By their coarse meshes of k-points, the list's energies can be several meV off.", "Spins are opposed in 2/3 of the Fe–Mn pairs at 3.11 Å and in 2/3 of the Fe–Fe pairs at 3.13 Å. The spins form alternating (110) layers, 1.6 Å apart.", "This is the lowest state found from 15 collinear starts. The list's distances and energies, per Mn or Fe atom, are from rougher runs with fewer k-points, on the structure relaxed from parallel spins. With the two compared states relaxed and with the full k-points, this state lies 44 meV per Mn or Fe atom below the state that parallel spins led to. The order that is lowest in the list ends 44 meV per Mn or Fe atom above this one. Some spins of a parallel start turned over by themselves, so there is no relaxed parallel state to compare with. The list leaves out further states, from +79 up.", "In its magnetic order, a distortion strains the crystal by up to 1.9% and shifts atoms by up to 0.03 Å, which is averaged out in the structure that is given. Before that averaging, Mn has 4 N (3 at 1.90 and 1 at 1.95 Å); Fe has 4 N (1 at 1.88 and 3 at 1.93 Å)."]}}